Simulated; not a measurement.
{"series": "added HX (7.0 per nm², or 10/7 for each (1×1) cell of the unreconstructed face), on bare α-quartz SiO₂(0001), closed by siloxane bridges", "what_changes": "the halogen X", "about": "These values are gathered from the members' own records, and the series may have further members that aren't given here. A pair of members is compared in the methods that have both. The methods disagree on it if two put it in opposite orders, each by more than any stated margin, and it's otherwise too close to tell if one is within that margin. Signs are counted likewise. A percentage is null where the mean size is within the margin. Agreement between methods doesn't show that they're right.", "quantities": [{"quantity": "the mean energy of HX(g) → HX(surface, split or whole), in eV", "methods_and_checks": ["r²SCAN+rVV10, on the lowest structures that a search on learned potentials and DFT's relaxations found. A mean or a change counts from the starting surface. RPBE, rev-vdW-DF2 and HSE06 are single points on the r²SCAN+rVV10 structures and lattice, and of those only rev-vdW-DF2 has dispersion. The cell keeps the untreated lattice, so a modified layer can be strained. Energies have no zero-point, thermal or spin–orbit terms, and none is a barrier. These values haven't been checked against measurements."], "members": [{"member": "F", "note": "Back bonds broken in the cell: 24. Added atoms that lie beneath a neighbour, other than H on N, O or a halogen: 0. Atoms other than H, N, O, S and halogens that lie over 1.2 Å from the starting places that they best match: 14 Si (up to 2.9 Å; 1 lifted by over 1.5 Å, and at most 1.9). With so many moved, another matching of the atoms could give far fewer broken and new bonds. Still whole: 0 of the 10 HF. New bonds among the surface's own atoms: 14 Si–O. Formed, and still on the surface: 2 H₂O.", "r²SCAN+rVV10": -1.21, "RPBE": -0.92, "rev-vdW-DF2": -1.13, "HSE06": -1.01}, {"member": "Cl", "note": "Back bonds broken in the cell: 20. Added atoms that lie beneath a neighbour, other than H on N, O or a halogen: 0. Atoms other than H, N, O, S and halogens that lie over 1.2 Å from the starting places that they best match: 14 Si (up to 2.8 Å). With so many moved, another matching of the atoms could give far fewer broken and new bonds. Still whole: 3 of the 10 HCl. New bonds among the surface's own atoms: 13 Si–O.", "r²SCAN+rVV10": -0.63, "RPBE": -0.28, "rev-vdW-DF2": -0.6, "HSE06": -0.39}, {"member": "Br", "note": "Back bonds broken in the cell: 14. Added atoms that lie beneath a neighbour, other than H on N, O or a halogen: 0. Atoms other than H, N, O, S and halogens that lie over 1.2 Å from the starting places that they best match: 14 Si (up to 2.6 Å). With so many moved, another matching of the atoms could give far fewer broken and new bonds. Still whole: 3 of the 10 HBr. New bonds among the surface's own atoms: 7 Si–O.", "r²SCAN+rVV10": -0.58, "RPBE": -0.22, "rev-vdW-DF2": -0.55, "HSE06": -0.33}], "agreement": {"margin": 0.03, "all methods": {"on_each_member's_sign": {"agree": 3, "disagree": 0}, "on_each_pair's_order": {"agree": 3, "disagree": 0}}, "RPBE against r²SCAN+rVV10": {"on_each_member's_sign": {"agree": 3, "disagree": 0}, "on_each_pair's_order": {"agree": 3, "disagree": 0}, "mean_difference": 0.333, "mean_absolute_difference_as_percent_of_the_mean_size": 41.3, "mean_absolute_difference_in_changes_between_members_as_percent_of_their_mean_size": 11.1}, "rev-vdW-DF2 against r²SCAN+rVV10": {"on_each_member's_sign": {"agree": 3, "disagree": 0}, "on_each_pair's_order": {"agree": 3, "disagree": 0}, "mean_difference": 0.0467, "mean_absolute_difference_as_percent_of_the_mean_size": 5.8, "mean_absolute_difference_in_changes_between_members_as_percent_of_their_mean_size": 7.9}, "HSE06 against r²SCAN+rVV10": {"on_each_member's_sign": {"agree": 3, "disagree": 0}, "on_each_pair's_order": {"agree": 3, "disagree": 0}, "mean_difference": 0.23, "mean_absolute_difference_as_percent_of_the_mean_size": 28.5, "mean_absolute_difference_in_changes_between_members_as_percent_of_their_mean_size": 7.9}}}, {"quantity": "the rise of the vacuum level over the slab's inside, in eV", "methods_and_checks": ["r²SCAN+rVV10, on the lowest structures that a search on learned potentials and DFT's relaxations found. A mean or a change counts from the starting surface. RPBE, rev-vdW-DF2 and HSE06 are single points on the r²SCAN+rVV10 structures and lattice, and of those only rev-vdW-DF2 has dispersion. The cell keeps the untreated lattice, so a modified layer can be strained. Energies have no zero-point, thermal or spin–orbit terms, and none is a barrier. These values haven't been checked against measurements. A rebuilt layer's shift of levels depends on the structure that its search ended in, which all the methods share. In 76 such layers a second search moved it by a mean 22% (0.24 eV) in r²SCAN+rVV10, and by up to 2 eV, with a change of sign. It moved 78 plain overlayers' shifts by a mean 4%, and seven of those by 0.05 to 0.5 eV."], "members": [{"member": "F", "r²SCAN+rVV10": -0.37, "RPBE": -0.33, "rev-vdW-DF2": -0.37, "HSE06": -0.35}, {"member": "Cl", "r²SCAN+rVV10": -0.43, "RPBE": -0.36, "rev-vdW-DF2": -0.45, "HSE06": -0.46}, {"member": "Br", "r²SCAN+rVV10": -0.55, "RPBE": -0.49, "rev-vdW-DF2": -0.58, "HSE06": -0.6}], "agreement": {"margin": 0.03, "all methods": {"on_each_member's_sign": {"agree": 3, "disagree": 0}, "on_each_pair's_order": {"agree": 2, "disagree": 0, "too_close_to_tell": 1}}, "RPBE against r²SCAN+rVV10": {"on_each_member's_sign": {"agree": 3, "disagree": 0}, "on_each_pair's_order": {"agree": 2, "disagree": 0, "too_close_to_tell": 1}, "mean_difference": 0.0567, "mean_absolute_difference_as_percent_of_the_mean_size": 12.6, "mean_absolute_difference_in_changes_between_members_as_percent_of_their_mean_size": 16.7}, "rev-vdW-DF2 against r²SCAN+rVV10": {"on_each_member's_sign": {"agree": 3, "disagree": 0}, "on_each_pair's_order": {"agree": 3, "disagree": 0}, "mean_difference": -0.0167, "mean_absolute_difference_as_percent_of_the_mean_size": 3.7, "mean_absolute_difference_in_changes_between_members_as_percent_of_their_mean_size": 16.7}, "HSE06 against r²SCAN+rVV10": {"on_each_member's_sign": {"agree": 3, "disagree": 0}, "on_each_pair's_order": {"agree": 3, "disagree": 0}, "mean_difference": -0.02, "mean_absolute_difference_as_percent_of_the_mean_size": 7.4, "mean_absolute_difference_in_changes_between_members_as_percent_of_their_mean_size": 38.9}}}, {"quantity": "the energy to take off SiX₄(g), in eV", "methods_and_checks": ["r²SCAN+rVV10. Each value is one local removal from the lowest structure that a search found, with ligands from within 5 Å. What stays behind was only relaxed, so a value is an upper bound, and can jump by several eV between members with the atom that was within reach and how well its hole heals. All the methods share those structures, so their agreement doesn't make such a jump a trend in etching. None has been checked against a measurement. RPBE, rev-vdW-DF2 and HSE06 are single points on the r²SCAN+rVV10 structures and lattice, and of those only rev-vdW-DF2 has dispersion. The cell keeps the untreated lattice, so a modified layer can be strained. Energies have no zero-point, thermal or spin–orbit terms, and none is a barrier."], "members": [{"member": "F", "note": "Bonds cut: 3 Si–O and 3 Si–F. It had 1 of its 4 ligands, and took 3 from other atoms.", "r²SCAN+rVV10": 2.38, "RPBE": 1.33, "rev-vdW-DF2": 2.08, "HSE06": 1.74}, {"member": "Cl", "note": "Bonds cut: 3 Si–O, 2 Si–Cl and 3 Cl–H. It had 1 of its 4 ligands, but by the net change it left 1 of those behind, and took 4 from other atoms.", "r²SCAN+rVV10": 2.71, "RPBE": 1.25, "rev-vdW-DF2": 2.35, "HSE06": 1.99}, {"member": "Br", "note": "Bonds cut: 3 Si–O, 2 Si–Br and 3 Br–H. It had 1 of its 4 ligands, but by the net change it left 1 of those behind, and took 4 from other atoms. With the rest in its lowest known form it would be 2.44 eV in r²SCAN+rVV10.", "r²SCAN+rVV10": 6.07, "RPBE": 4.55, "rev-vdW-DF2": 5.47, "HSE06": 5.45}], "agreement": {"margin": 0.03, "all methods": {"on_each_member's_sign": {"agree": 3, "disagree": 0}, "on_each_pair's_order": {"agree": 2, "disagree": 1}}, "RPBE against r²SCAN+rVV10": {"on_each_member's_sign": {"agree": 3, "disagree": 0}, "on_each_pair's_order": {"agree": 2, "disagree": 1}, "mean_difference": -1.34, "mean_absolute_difference_as_percent_of_the_mean_size": 36.1, "mean_absolute_difference_in_changes_between_members_as_percent_of_their_mean_size": 12.7}, "rev-vdW-DF2 against r²SCAN+rVV10": {"on_each_member's_sign": {"agree": 3, "disagree": 0}, "on_each_pair's_order": {"agree": 3, "disagree": 0}, "mean_difference": -0.42, "mean_absolute_difference_as_percent_of_the_mean_size": 11.3, "mean_absolute_difference_in_changes_between_members_as_percent_of_their_mean_size": 8.1}, "HSE06 against r²SCAN+rVV10": {"on_each_member's_sign": {"agree": 3, "disagree": 0}, "on_each_pair's_order": {"agree": 3, "disagree": 0}, "mean_difference": -0.66, "mean_absolute_difference_as_percent_of_the_mean_size": 17.7, "mean_absolute_difference_in_changes_between_members_as_percent_of_their_mean_size": 2.7}}}, {"quantity": "the energy to take off H₂O(g), in eV", "methods_and_checks": ["r²SCAN+rVV10. Each value is one local removal from the lowest structure that a search found, with ligands from within 5 Å. What stays behind was only relaxed, so a value is an upper bound, and can jump by several eV between members with the atom that was within reach and how well its hole heals. All the methods share those structures, so their agreement doesn't make such a jump a trend in etching. None has been checked against a measurement. RPBE, rev-vdW-DF2 and HSE06 are single points on the r²SCAN+rVV10 structures and lattice, and of those only rev-vdW-DF2 has dispersion. The cell keeps the untreated lattice, so a modified layer can be strained. Energies have no zero-point, thermal or spin–orbit terms, and none is a barrier."], "members": [{"member": "F", "note": "Bonds cut: 1 Si–O and 1 O–H. It had 1 of its 2 ligands, and took 1 from other atoms.", "r²SCAN+rVV10": 0.25, "RPBE": -0.19, "rev-vdW-DF2": 0.16, "HSE06": 0.02}, {"member": "Cl", "note": "Bonds cut: 1 Si–O and 1 Cl–H. It had 1 of its 2 ligands, and took 1 from other atoms.", "r²SCAN+rVV10": 0.85, "RPBE": 0.64, "rev-vdW-DF2": 0.81, "HSE06": 0.71}, {"member": "Br", "note": "Bonds cut: 1 O–H and 1 Si–O. It had 1 of its 2 ligands, and took 1 from other atoms.", "r²SCAN+rVV10": 1.04, "RPBE": 0.29, "rev-vdW-DF2": 0.85, "HSE06": 0.71}], "agreement": {"margin": 0.03, "all methods": {"on_each_member's_sign": {"agree": 2, "disagree": 1}, "on_each_pair's_order": {"agree": 2, "disagree": 1}}, "RPBE against r²SCAN+rVV10": {"on_each_member's_sign": {"agree": 2, "disagree": 1}, "on_each_pair's_order": {"agree": 2, "disagree": 1}, "mean_difference": -0.467, "mean_absolute_difference_as_percent_of_the_mean_size": 65.4, "mean_absolute_difference_in_changes_between_members_as_percent_of_their_mean_size": 68.4}, "rev-vdW-DF2 against r²SCAN+rVV10": {"on_each_member's_sign": {"agree": 3, "disagree": 0}, "on_each_pair's_order": {"agree": 3, "disagree": 0}, "mean_difference": -0.107, "mean_absolute_difference_as_percent_of_the_mean_size": 15.0, "mean_absolute_difference_in_changes_between_members_as_percent_of_their_mean_size": 19.0}, "HSE06 against r²SCAN+rVV10": {"on_each_member's_sign": {"agree": 2, "disagree": 0, "too_close_to_tell": 1}, "on_each_pair's_order": {"agree": 2, "disagree": 0, "too_close_to_tell": 1}, "mean_difference": -0.233, "mean_absolute_difference_as_percent_of_the_mean_size": 32.7, "mean_absolute_difference_in_changes_between_members_as_percent_of_their_mean_size": 24.1}}}]}